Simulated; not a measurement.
{"formula": "GdBr2F", "space_group": "P6_3/mmc", "property": "magnetic ground state among collinear orders", "method": {"name": "r²SCAN+rVV10", "program": "dft", "known_error": "On compounds whose moments are Gd's in our tests, it told rightly whether a magnet has a net moment or is an antiferromagnet in 74 of 88, and gave a net moment to 14 of the 68 antiferromagnets. Its competing phases and elements may have used any of our builds. Put on one zero, their energies agreed within 0.13 meV per atom in nine of ten, but about one magnetic run in fifty ended in another state."}, "notes": ["The moments are spins alone, and a site's is that within a sphere whose radius is about 0.4 of its atom's shortest bond.", "The gap of a halide in r²SCAN+rVV10 is typically 25 to 35% too narrow, by our tests."], "caution": "Some of these results are doubtful; see the notes after them.", "values": {"magnetic_order": "ferromagnetic", "kind_of_order_is_decided_in_this_method": false, "net_moment_μB_per_formula_unit": 7.0, "magnetisation_T": 0.84, "site_moments_μB": {"Gd": 6.88}, "list_of_orders": [{"order": "spins opposed in none of the Gd–Gd pairs at 4.01 Å, none at 6.95 Å and all at 6.98 Å", "energy_meV_per_magnetic_atom": 0.0}, {"order": "spins opposed in none of the Gd–Gd pairs at 4.01 Å, none at 6.95 Å and half at 6.98 Å", "energy_meV_per_magnetic_atom": 0.0}, {"order": "parallel spins", "energy_meV_per_magnetic_atom": 0}, {"order": "spins opposed in 2/3 of the Gd–Gd pairs at 4.01 Å, 1/3 at 6.95 Å and all at 6.98 Å", "energy_meV_per_magnetic_atom": 0.5}]}, "structure": {"cell": {"a": 4.011, "c": 13.957}, "sites": [["Gd", "2b", 0, 0, 0.25], ["Br", "4f", "1/3", "2/3", 0.6117], ["F", "2c", "1/3", "2/3", 0.25]], "relaxed_in": "r²SCAN+rVV10", "starting_structure": "a guess, made by putting other elements into another crystal's structure, and relaxing or resizing it with learned potentials"}, "ground_state": {"method": "r²SCAN+rVV10", "program": "dft", "energy_above_hull_meV_per_atom": 0}, "notes_on_the_results": {"notes": ["By their coarse meshes of k-points, the list's energies can be several meV off.", "The lowest orders that were compared lie within 1 meV per magnetic atom of each other, so in this method the crystal would order only below about 10 K, if at all, unless other pairs of spins couple more strongly.", "The magnetic order is undecided, since the lowest states are too close to rank with confidence. One of them has opposed spins and no net moment, and the values are for another.", "This is the lowest state found from eight collinear starts. The list's distances and energies, per Gd, are from rougher runs with fewer k-points, on the structure relaxed from parallel spins. With the full k-points, and relaxed only where that promised a gain, the best other state lies within 0.1 meV per Gd of it. The list leaves out further states, from +0.5 up."]}}